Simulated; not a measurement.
{"material": "Im-3m Nb(110) on R-3m B₆As(01-12)", "family": "metals on semiconductors and insulators", "design": {"substrate": "B6As", "film": "Nb", "fit": 1}, "method": "One abrupt interface between two stoichiometric slabs in vacuum, at 0 K, with the film strained to the substrate. Indices are on the axes of each space group's standard setting. Each crystal was relaxed beforehand in r²SCAN+rVV10 in VASP. The learned potential PET-MAD ranked its faces and endings, and with D3 chose the arrangement, and but for magnetic metals and some other magnets set the film's thinning and inner displacements and each slab's far face, which DFT holds as they are. r²SCAN+rVV10 in our DFT code (PAW, 480 eV, dipole correction) relaxed up to 6 Å on each side of the interface, and the same atoms of each slab alone, for up to three pairs of endings. The values are those of the pair with the highest work of separation less the cost of its two cuts, which is the potential's less what the bare slabs gain in DFT. Band edges are those of the unstrained bulk crystals in HSE06, plus any spin–orbit shift from r²SCAN in VASP, lined up by the atoms' potentials in each slab's middle, and followed to the interface along any field there.", "check_against_measurements": {"summary": "The barriers were compared with published measurements on 249 pairs, whatever face was measured and with a pair's two barriers related by its measured gap, and were 0.45 eV off for electrons and 0.53 for holes (root mean square), with the largest misses on wide gaps. Their differences between two substrates under one metal beat predicting none, though for electrons only narrowly without the gaps of over 5 eV, but those between two metals on one substrate didn't: they were 0.44 eV off against 0.38, though 70% of those measured at 0.2 eV or more had the right sign. The works were compared with those of 62 pairs, mostly from liquid drops on ceramics or glass and then raised by 28% (the median by which the solid metals' calculated surface energies exceed their liquids' measured surface tensions), and were 0.76 J/m² too high on average, most of all on nitrides, SiC and diamond, and their differences were worse than predicting none (1.04 against 0.54 J/m²). The dipole is unchecked. Where two metals' barriers were calculated to differ by 0.65 eV or more, the measured difference was typically a third of that, so a ranking of metals is the calculation's, and may not hold in real contacts. The 25 electron barriers that were calculated at 0.6 eV or less, with 1.5 eV or more for holes, were 0.5 eV too low on average. About a fifth of the library was added after this comparison: most of its magnets, ordered alloys and semimetals, every crystal of over 24 atoms, and those with Pr, Nd or a noble gas. Eleven electron barriers with those metals, seven of them Cr's, were then 0.77 eV off, or 0.43 without Cr on BN, which was 2.2 eV too low. Three more were stopped unfinished.", "properties": {"electron barrier": {"bar": "missed, with an error in a change of substrate of 0.63 eV, against a bar of 0.40 and 1.31 for predicting no change", "least_change_taken_as_resolved": "0.65 eV"}, "hole barrier": {"bar": "missed, with an error in a change of substrate of 0.80 eV, against a bar of 0.40 and 1.71 for predicting no change", "least_change_taken_as_resolved": "0.8 eV"}}, "failed": {"a barrier's change between two metals on one substrate": "an error of 0.44 eV, against a bar of 0.40 and 0.38 for predicting no change", "work of separation": "an error in a change of 1.04 J/m², against a bar of 0.45 and 0.54 for predicting no change"}}, "known_limit": "Against measurements of liquid metals on crystals with a gap, this method's works of separation did worse than predicting no change. They are those of ideal, clean faces, and can be many times the measured ones, above all on diamond, SiC and nitrides.", "warnings": ["Nothing tests how far the two crystals would react in time, or whether this interface could be grown. Other faces, endings or oxygen contents can give very different values."], "substrate": {"formula": "B6As", "space_group": "R-3m", "lattice_lengths_A": [6.13, 6.13, 11.879], "face": "(01-12)", "cells_in_the_ending": 1, "outer_planes_before_relaxing": "B₃, As at 0.6 Å, B₃ at 1.1 Å, B₃ at 1.7 Å", "on_the_relaxed_bare_face": "each element's outermost atom lies at a depth of 0.0 Å for B and 0.2 Å for As", "hse06_gap_eV": 3.39, "r2scan_rvv10_gap_without_spin_orbit_coupling_eV": 2.84, "spin_orbit_coupling_included": true, "bare_ionisation_energy_eV": 6.6, "bare_electron_affinity_eV": 3.21}, "film": {"formula": "Nb", "space_group": "Im-3m", "lattice_lengths_A": [3.294, 3.294, 3.294], "face": "(110)", "cells_in_the_ending": 1, "outer_planes_before_relaxing": "Nb, Nb at 2.3 Å", "note": "The lattice lengths are the unstrained crystal's, and the bare levels the strained film's.", "bare_work_function_eV": 4.76}, "fit": "9 cells of Nb(110) on 2 of B₆As(01-12), with [1-13] along [01-1-1], in 65.1 Å² and 185 atoms; the film is strained by −1.0% and −4.8% in the plane and +4.7% along its normal", "values": {"electron_barrier_eV": 1.18, "hole_barrier_eV": 2.21, "work_of_separation_J_per_m2": 3.98, "shortest_distance_across_A": 2.26, "interface_dipole_eV": 0.37}, "standard_errors": {}, "definitions": {"electron_barrier_eV": "The substrate's conduction edge less the Fermi level.", "hole_barrier_eV": "The Fermi level less the substrate's valence edge.", "work_of_separation_J_per_m2": "The energy to part the interface into two relaxed slabs, with the film still strained.", "shortest_distance_across_A": "The shortest distance between an atom of the substrate and one of the film.", "interface_dipole_eV": "How far joining raises the film's levels against the substrate's, from where a common vacuum level puts them."}, "search": ["the learned potential PET-MAD, with D3's dispersion, relaxed 32 placings, and has a work of separation of 4.57 J/m² for this one", "B₆As ends, before relaxing and in one cell of its face, in B₃, As at 0.6 Å, B₃ at 1.1 Å, B₃ at 1.7 Å"], "other_endings": [], "bonding": "shortest distance across 2.26 Å (Nb–B, the film's atom first); contacts within 1.17 times their covalent radii and 0.7 Å of both atoms' shortest: Nb–B 24.6 per nm² at 2.26–2.85 Å, Nb–As 9.2 per nm² at 2.62–3.06 Å", "structure": {"cell_A": [[5.311, 0.0, 0.0], [0.0, 12.26, 0.0], [0.0, 0.0, 43.2]], "symbols": "B B B As B B B B B B As B B B B B B As B B B B B B As B B B B B B As B B B B B B As B B B B B B As B B B B B B As B B B B B B As B B B B B B As B B B B B B As B B B B B B As B B B B B B As B B B B B B As B B B B B B As B B B B B B As B B B B B B As B B B B B B As B B B B B B As B B B B B B As B B B Nb Nb Nb Nb Nb Nb Nb Nb Nb Nb Nb Nb Nb Nb Nb Nb Nb Nb Nb Nb Nb Nb Nb Nb Nb Nb Nb Nb Nb Nb Nb Nb Nb Nb Nb Nb Nb Nb Nb Nb Nb Nb Nb Nb Nb", "substrate_atoms": 140, "positions_from_the_learned_potential_A": [[3.68, 3.07, 6.68], [5.07, 2.26, 6.79], [5.07, 3.87, 6.79], [2.55, 12.26, 6.85], [3.62, 1.59, 7.54], [3.62, 4.54, 7.54], [0.92, 3.07, 7.86], [2.63, 3.07, 8.04], [5.21, 4.5, 8.36], [5.21, 1.63, 8.35], [0.97, 0.0, 8.69], [3.73, 4.02, 9.27], [3.73, 2.11, 9.26], [5.23, 3.07, 9.35], [1.86, 0.0, 10.47], [3.35, 5.18, 10.54], [3.35, 0.95, 10.54], [0.89, 3.06, 11.09], [1.88, 4.75, 11.5], [1.88, 1.38, 11.5], [4.44, 0.0, 11.76], [0.88, 0.0, 12.0], [3.44, 1.38, 12.25], [3.44, 4.75, 12.25], [4.43, 3.06, 12.67], [1.98, 0.95, 13.23], [1.98, 5.18, 13.23], [3.48, 0.0, 13.29], [0.07, 3.06, 14.42], [1.58, 2.12, 14.49], [1.58, 4.01, 14.49], [4.44, 0.0, 15.04], [0.11, 1.68, 15.46], [0.11, 4.45, 15.46], [2.67, 3.06, 15.72], [4.42, 3.06, 15.96], [1.67, 4.45, 16.21], [1.67, 1.68, 16.21], [2.66, 0.0, 16.63], [0.21, 4.01, 17.18], [0.21, 2.12, 17.18], [1.71, 3.06, 17.25], [3.61, 0.0, 18.38], [5.11, 5.18, 18.45], [5.11, 0.95, 18.45], [2.66, 3.06, 19.0], [3.65, 4.75, 19.42], [3.65, 1.38, 19.42], [0.9, 0.0, 19.67], [2.65, 0.0, 19.92], [5.21, 1.38, 20.17], [5.21, 4.75, 20.17], [0.88, 3.06, 20.58], [3.74, 0.94, 21.14], [3.75, 5.18, 21.13], [5.24, 12.26, 21.2], [1.87, 3.06, 22.31], [3.36, 2.11, 22.39], [3.37, 4.01, 22.38], [0.89, 12.25, 22.93], [1.88, 1.67, 23.36], [1.91, 4.46, 23.32], [4.45, 3.06, 23.59], [0.89, 3.08, 23.83], [3.48, 4.47, 24.12], [3.43, 1.68, 24.14], [4.56, 6.12, 24.6], [2.01, 4.02, 25.03], [1.93, 2.19, 25.03], [3.58, 3.08, 25.11], [3.68, 9.2, 6.68], [5.07, 8.39, 6.79], [5.07, 10.0, 6.79], [2.55, 6.13, 6.85], [3.62, 7.72, 7.54], [3.62, 10.67, 7.54], [0.92, 9.2, 7.86], [2.63, 9.2, 8.04], [5.21, 10.63, 8.36], [5.21, 7.76, 8.35], [0.97, 6.13, 8.69], [3.73, 10.15, 9.27], [3.73, 8.24, 9.26], [5.23, 9.2, 9.35], [1.86, 6.13, 10.47], [3.35, 11.31, 10.54], [3.35, 7.08, 10.54], [0.89, 9.19, 11.09], [1.88, 10.88, 11.5], [1.88, 7.51, 11.5], [4.44, 6.13, 11.76], [0.88, 6.13, 12.0], [3.44, 7.51, 12.25], [3.44, 10.88, 12.25], [4.43, 9.2, 12.67], [1.98, 7.08, 13.23], [1.98, 11.31, 13.23], [3.48, 6.13, 13.29], [0.07, 9.2, 14.42], [1.58, 8.25, 14.49], [1.58, 10.14, 14.49], [4.44, 6.13, 15.04], [0.11, 7.81, 15.46], [0.11, 10.58, 15.46], [2.67, 9.2, 15.72], [4.42, 9.2, 15.96], [1.67, 10.58, 16.21], [1.67, 7.81, 16.21], [2.66, 6.13, 16.63], [0.21, 10.14, 17.18], [0.21, 8.25, 17.18], [1.71, 9.2, 17.25], [3.61, 6.13, 18.38], [5.11, 11.31, 18.45], [5.11, 7.08, 18.45], [2.66, 9.2, 19.0], [3.65, 10.88, 19.42], [3.65, 7.51, 19.42], [0.9, 6.13, 19.67], [2.65, 6.13, 19.92], [5.21, 7.51, 20.17], [5.21, 10.88, 20.17], [0.89, 9.19, 20.57], [3.75, 7.09, 21.14], [3.74, 11.31, 21.15], [5.23, 6.13, 21.18], [1.84, 9.2, 22.32], [3.35, 8.25, 22.4], [3.33, 10.16, 22.44], [0.94, 6.11, 22.87], [1.88, 7.78, 23.33], [1.84, 10.56, 23.38], [4.41, 9.19, 23.66], [0.84, 9.17, 23.79], [3.39, 10.58, 24.22], [3.46, 7.78, 24.11], [4.46, 0.02, 24.67], [1.84, 9.97, 25.07], [1.93, 8.18, 24.99], [3.44, 9.14, 25.24], [0.24, 0.6, 36.52], [1.71, 1.29, 34.2], [0.24, 0.6, 31.76], [1.73, 1.29, 29.36], [0.4, 0.62, 26.89], [0.83, 3.33, 36.52], [2.3, 4.01, 34.2], [0.83, 3.33, 31.76], [2.26, 4.01, 29.28], [0.69, 3.32, 26.84], [3.19, 1.96, 36.52], [4.66, 2.65, 34.2], [3.19, 1.96, 31.76], [4.66, 2.67, 29.34], [3.19, 1.89, 27.02], [1.42, 6.05, 36.52], [2.89, 6.73, 34.2], [1.42, 6.05, 31.76], [2.86, 6.71, 29.31], [1.29, 6.09, 26.68], [3.78, 4.69, 36.52], [5.26, 5.37, 34.2], [3.78, 4.69, 31.76], [5.23, 5.38, 29.26], [3.62, 4.71, 26.81], [2.01, 8.77, 36.52], [3.48, 9.46, 34.2], [2.01, 8.78, 31.76], [3.54, 9.49, 29.38], [2.01, 8.78, 27.15], [4.37, 7.41, 36.52], [0.53, 8.1, 34.2], [4.37, 7.41, 31.76], [0.48, 8.06, 29.38], [4.31, 7.48, 26.89], [2.6, 11.5, 36.52], [4.07, 12.18, 34.2], [2.6, 11.5, 31.76], [4.12, 12.17, 29.33], [2.68, 11.42, 26.86], [4.96, 10.14, 36.52], [1.12, 10.82, 34.2], [4.96, 10.14, 31.76], [1.15, 10.83, 29.32], [5.06, 10.15, 26.8]], "relaxed_positions_A": [[3.68, 3.07, 6.68], [5.07, 2.26, 6.79], [5.07, 3.87, 6.79], [2.55, 12.26, 6.85], [3.62, 1.59, 7.54], [3.62, 4.54, 7.54], [0.92, 3.07, 7.86], [2.63, 3.07, 8.04], [5.21, 4.5, 8.36], [5.21, 1.63, 8.35], [0.97, 0.0, 8.69], [3.73, 4.02, 9.27], [3.73, 2.11, 9.26], [5.23, 3.07, 9.35], [1.86, 0.0, 10.47], [3.35, 5.18, 10.54], [3.35, 0.95, 10.54], [0.89, 3.06, 11.09], [1.88, 4.75, 11.5], [1.88, 1.38, 11.5], [4.44, 0.0, 11.76], [0.88, 0.0, 12.0], [3.44, 1.38, 12.25], [3.44, 4.75, 12.25], [4.43, 3.06, 12.67], [1.98, 0.95, 13.23], [1.98, 5.18, 13.23], [3.48, 0.0, 13.29], [0.07, 3.06, 14.42], [1.58, 2.12, 14.49], [1.58, 4.01, 14.49], [4.44, 0.0, 15.04], [0.11, 1.68, 15.46], [0.11, 4.45, 15.46], [2.67, 3.06, 15.72], [4.42, 3.06, 15.96], [1.67, 4.45, 16.21], [1.67, 1.68, 16.21], [2.66, 0.0, 16.63], [0.21, 4.01, 17.18], [0.21, 2.12, 17.18], [1.71, 3.06, 17.25], [3.61, 0.0, 18.38], [5.11, 5.18, 18.45], [5.11, 0.95, 18.45], [2.66, 3.06, 19.0], [3.65, 4.75, 19.42], [3.65, 1.38, 19.42], [0.9, 0.0, 19.67], [2.65, 0.0, 19.92], [5.21, 1.38, 20.17], [5.21, 4.75, 20.17], [0.89, 3.06, 20.58], [3.75, 0.94, 21.15], [3.75, 5.18, 21.14], [5.25, 12.26, 21.21], [1.86, 3.06, 22.32], [3.34, 2.1, 22.42], [3.35, 4.02, 22.4], [0.86, 12.25, 22.98], [1.86, 1.68, 23.38], [1.9, 4.47, 23.34], [4.44, 3.06, 23.6], [0.87, 3.09, 23.82], [3.46, 4.48, 24.13], [3.42, 1.68, 24.17], [4.52, 6.13, 24.66], [1.98, 4.04, 25.04], [1.91, 2.21, 25.05], [3.55, 3.1, 25.15], [3.68, 9.2, 6.68], [5.07, 8.39, 6.79], [5.07, 10.0, 6.79], [2.55, 6.13, 6.85], [3.62, 7.72, 7.54], [3.62, 10.67, 7.54], [0.92, 9.2, 7.86], [2.63, 9.2, 8.04], [5.21, 10.63, 8.36], [5.21, 7.76, 8.35], [0.97, 6.13, 8.69], [3.73, 10.15, 9.27], [3.73, 8.24, 9.26], [5.23, 9.2, 9.35], [1.86, 6.13, 10.47], [3.35, 11.31, 10.54], [3.35, 7.08, 10.54], [0.89, 9.19, 11.09], [1.88, 10.88, 11.5], [1.88, 7.51, 11.5], [4.44, 6.13, 11.76], [0.88, 6.13, 12.0], [3.44, 7.51, 12.25], [3.44, 10.88, 12.25], [4.43, 9.2, 12.67], [1.98, 7.08, 13.23], [1.98, 11.31, 13.23], [3.48, 6.13, 13.29], [0.07, 9.2, 14.42], [1.58, 8.25, 14.49], [1.58, 10.14, 14.49], [4.44, 6.13, 15.04], [0.11, 7.81, 15.46], [0.11, 10.58, 15.46], [2.67, 9.2, 15.72], [4.42, 9.2, 15.96], [1.67, 10.58, 16.21], [1.67, 7.81, 16.21], [2.66, 6.13, 16.63], [0.21, 10.14, 17.18], [0.21, 8.25, 17.18], [1.71, 9.2, 17.25], [3.61, 6.13, 18.38], [5.11, 11.31, 18.45], [5.11, 7.08, 18.45], [2.66, 9.2, 19.0], [3.65, 10.88, 19.42], [3.65, 7.51, 19.42], [0.9, 6.13, 19.67], [2.65, 6.13, 19.92], [5.21, 7.51, 20.17], [5.21, 10.88, 20.17], [0.89, 9.2, 20.58], [3.75, 7.09, 21.14], [3.74, 11.32, 21.16], [5.24, 6.13, 21.2], [1.85, 9.2, 22.32], [3.35, 8.24, 22.41], [3.34, 10.17, 22.45], [0.9, 6.12, 22.92], [1.88, 7.78, 23.33], [1.85, 10.57, 23.4], [4.42, 9.19, 23.65], [0.84, 9.16, 23.8], [3.39, 10.57, 24.23], [3.46, 7.77, 24.11], [4.43, 0.02, 24.74], [1.86, 9.98, 25.07], [1.94, 8.17, 25.0], [3.46, 9.13, 25.23], [0.18, 0.6, 36.58], [1.66, 1.29, 34.27], [0.19, 0.6, 31.83], [1.71, 1.31, 29.42], [0.36, 0.62, 26.96], [0.77, 3.33, 36.58], [2.25, 4.01, 34.27], [0.78, 3.33, 31.83], [2.22, 4.02, 29.34], [0.71, 3.3, 26.91], [3.14, 1.96, 36.58], [4.61, 2.65, 34.27], [3.14, 1.96, 31.83], [4.61, 2.68, 29.39], [3.21, 1.86, 27.06], [1.36, 6.05, 36.58], [2.84, 6.73, 34.27], [1.37, 6.05, 31.83], [2.84, 6.71, 29.35], [1.29, 6.07, 26.76], [3.73, 4.69, 36.58], [5.2, 5.37, 34.27], [3.73, 4.69, 31.83], [5.2, 5.38, 29.32], [3.66, 4.7, 26.9], [1.95, 8.77, 36.58], [3.43, 9.46, 34.27], [1.96, 8.78, 31.83], [3.46, 9.47, 29.42], [1.93, 8.81, 27.17], [4.32, 7.41, 36.58], [0.48, 8.1, 34.27], [4.32, 7.41, 31.83], [0.45, 8.06, 29.42], [4.26, 7.5, 26.97], [2.54, 11.5, 36.58], [4.02, 12.18, 34.27], [2.55, 11.5, 31.83], [4.06, 12.18, 29.4], [2.6, 11.45, 26.98], [4.91, 10.14, 36.58], [1.07, 10.82, 34.27], [4.91, 10.14, 31.83], [1.08, 10.83, 29.4], [4.97, 10.17, 26.89]], "largest_force_eV_per_A": 0.042}, "run_times": ["structure search with the learned potential PET-MAD and D3 (185 atoms): 343 s on 16 vCPUs (Intel Xeon).", "r²SCAN+rVV10 potentials and edges of a bulk crystal in our DFT code (14 atoms): 6 s on 16 vCPUs (AMD EPYC).", "HSE06 band edges of a bulk crystal in our DFT code (14 atoms): 7 s on 16 vCPUs (AMD EPYC).", "r²SCAN+rVV10 relaxation of a slab in our DFT code, 3 runs (45 to 185 atoms): 23 to 319 s each on 16 vCPUs (AMD EPYC, Intel Xeon).", "r²SCAN+rVV10 single point of a slab in our DFT code, 3 runs (45 to 185 atoms): 21 to 330 s each on 16 vCPUs (AMD EPYC)."]}